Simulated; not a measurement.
{"series": "On surfaces of HfO₂ that end in a halide, a metal atom takes 1 NH₃", "what_changes": "the face or the site", "about": "These values are gathered from the members' own records, and the series may have further members that aren't given here. A pair of members is compared in the methods that have both. The methods disagree on it if two put it in opposite orders, each by more than any stated margin, and it's otherwise too close to tell if one is within that margin. Signs are counted likewise. A percentage is null where the mean size is within the margin. Agreement between methods doesn't show that they're right.", "quantities": [{"quantity": "the energy to take up the last ligand, in eV", "methods_and_checks": ["A model of a step in thermal atomic layer etching. Materials and reagents are varied systematically, so this pair needn't be a known or workable etch. Each value is the energy of its equation's right side less the left, so a large positive one is a very unfavourable step. What isn't in square brackets is a gas. Each gas is the one written molecule, though some would condense or form dimers, as those of Al and Ga do strongly. Plane-wave PAW DFT, with no zero-point terms. Learned potentials proposed the structures, r²SCAN+rVV10 converged them, and any other method is a single point on those. RPBE has no dispersion term, so can put a state that dispersion binds, as it does a large adsorbed molecule, far too high. This sort of step hasn't been checked against measurements on surfaces. With two or more ligands on the atom, one search alone can miss a far lower form. "], "members": [{"member": "amorphous HfO₂ with 6.7 F per nm²", "note": "[surface] + NH₃ → [Hf with 1 NH₃]. It starts from a rebuilt surface, 0.21 eV below the prepared one in r²SCAN+rVV10, in which the Hf atom has 5 F and 1 O as neighbours. An O and an F beside that atom have traded sites. With 1 NH₃, 1 of the surface's own O has changed site. That state's energy includes this, on which the methods can differ much. By a learned potential, the surface with 1 NH₃ on its Hf atom is metastable by about 0.3 eV. The whole face can rebuild to a lower form. Its own record lists a doubt.", "r²SCAN+rVV10": -1.29, "HSE06-D3(BJ)": -1.15, "rev-vdW-DF2": -1.0, "RPBE": 0.08, "ωB97M-V": -1.3}, {"member": "chlorinated monoclinic HfO₂(-111), with 9.2 Cl per nm²", "note": "[surface] + NH₃ → [Hf with 1 NH₃]. It starts from a rebuilt surface, 0.76 eV below the prepared one in r²SCAN+rVV10, in which the Hf atom has already come out onto the surface, 3.2 Å from its site, and has 5 Cl and 1 O as neighbours. Some O and Cl have also changed sites. Its own record lists a doubt.", "r²SCAN+rVV10": -1.0, "HSE06-D3(BJ)": -0.97, "rev-vdW-DF2": -0.89, "ωB97M-V": -1.03}, {"member": "fluorinated monoclinic HfO₂(-111), with 18.3 F per nm²", "note": "[surface] + NH₃ → [Hf with 1 NH₃]. It starts from a rebuilt surface, 1.19 eV below the prepared one in r²SCAN+rVV10, in which the Hf atom has already come out onto the surface, 6.3 Å from its site, and has 6 F as neighbours. An O and an F have also traded sites 8 Å from that atom, which gives 0.2 eV of that gain. With 1 NH₃, 1 of the surface's own O has changed site. That state's energy includes this, on which the methods can differ much. The whole face can rebuild to a lower form. Its own record lists a doubt.", "r²SCAN+rVV10": -1.71, "HSE06-D3(BJ)": -1.58, "rev-vdW-DF2": -1.38, "RPBE": -0.34, "ωB97M-V": -1.7}]}, {"quantity": "the energy for the atom to leave with its ligands, in eV", "methods_and_checks": ["A model of a step in thermal atomic layer etching. Materials and reagents are varied systematically, so this pair needn't be a known or workable etch. Each value is the energy of its equation's right side less the left, so a large positive one is a very unfavourable step. What isn't in square brackets is a gas. Each gas is the one written molecule, though some would condense or form dimers, as those of Al and Ga do strongly. Plane-wave PAW DFT, with no zero-point terms. Learned potentials proposed the structures, r²SCAN+rVV10 converged them, and any other method is a single point on those. RPBE has no dispersion term, so can put a state that dispersion binds, as it does a large adsorbed molecule, far too high. This sort of step hasn't been checked against measurements on surfaces. With two or more ligands on the atom, one search alone can miss a far lower form. "], "members": [{"member": "amorphous HfO₂ with 6.7 F per nm²", "note": "[Hf with 1 NH₃] → [vacancy] + HfF₄(NH₃). It starts from a rebuilt surface, 0.21 eV below the prepared one in r²SCAN+rVV10, in which the Hf atom has 5 F and 1 O as neighbours. An O and an F beside that atom have traded sites. With 1 NH₃, 1 of the surface's own O has changed site. That state's energy includes this, on which the methods can differ much. Around the vacancy, 1 of the surface's own O has changed site. That state's energy includes this, on which the methods can differ much. By a learned potential, the surface with 1 NH₃ on its Hf atom is metastable by about 0.3 eV. The whole face can rebuild to a lower form. Its own record lists a doubt.", "r²SCAN+rVV10": 4.7, "HSE06-D3(BJ)": 4.35, "rev-vdW-DF2": 3.65, "RPBE": 1.15, "ωB97M-V": 4.85}, {"member": "chlorinated monoclinic HfO₂(-111), with 9.2 Cl per nm²", "note": "[Hf with 1 NH₃] → [vacancy] + HfCl₄(NH₃). It starts from a rebuilt surface, 0.76 eV below the prepared one in r²SCAN+rVV10, in which the Hf atom has already come out onto the surface, 3.2 Å from its site, and has 5 Cl and 1 O as neighbours. Some O and Cl have also changed sites. Around the vacancy, 1 of the surface's own O has changed site. That state's energy includes this, on which the methods can differ much. Its own record lists a doubt.", "r²SCAN+rVV10": 2.2, "HSE06-D3(BJ)": 2.47, "rev-vdW-DF2": 1.8, "ωB97M-V": 2.46}, {"member": "fluorinated monoclinic HfO₂(-111), with 18.3 F per nm²", "note": "[Hf with 1 NH₃] → [vacancy] + HfF₄(NH₃). It starts from a rebuilt surface, 1.19 eV below the prepared one in r²SCAN+rVV10, in which the Hf atom has already come out onto the surface, 6.3 Å from its site, and has 6 F as neighbours. An O and an F have also traded sites 8 Å from that atom, which gives 0.2 eV of that gain. With 1 NH₃, 1 of the surface's own O has changed site. That state's energy includes this, on which the methods can differ much. The whole face can rebuild to a lower form. Its own record lists a doubt.", "r²SCAN+rVV10": 3.36, "HSE06-D3(BJ)": 3.11, "rev-vdW-DF2": 2.58, "ωB97M-V": 3.45}]}, {"quantity": "the energy of the whole removal from this site, in eV", "methods_and_checks": ["A model of a step in thermal atomic layer etching. Materials and reagents are varied systematically, so this pair needn't be a known or workable etch. Each value is the energy of its equation's right side less the left, so a large positive one is a very unfavourable step. What isn't in square brackets is a gas. Each gas is the one written molecule, though some would condense or form dimers, as those of Al and Ga do strongly. Plane-wave PAW DFT, with no zero-point terms. Learned potentials proposed the structures, r²SCAN+rVV10 converged them, and any other method is a single point on those. RPBE has no dispersion term, so can put a state that dispersion binds, as it does a large adsorbed molecule, far too high. This sort of step hasn't been checked against measurements on surfaces. With two or more ligands on the atom, one search alone can miss a far lower form. "], "members": [{"member": "amorphous HfO₂ with 6.7 F per nm²", "note": "[surface] + NH₃ → [vacancy] + HfF₄(NH₃). It starts from a rebuilt surface, 0.21 eV below the prepared one in r²SCAN+rVV10, in which the Hf atom has 5 F and 1 O as neighbours. An O and an F beside that atom have traded sites. Around the vacancy, 1 of the surface's own O has changed site. That state's energy includes this, on which the methods can differ much. The whole face can rebuild to a lower form. Its own record lists a doubt.", "r²SCAN+rVV10": 3.4, "HSE06-D3(BJ)": 3.21, "rev-vdW-DF2": 2.64, "RPBE": 1.23, "ωB97M-V": 3.55}, {"member": "chlorinated monoclinic HfO₂(-111), with 9.2 Cl per nm²", "note": "[surface] + NH₃ → [vacancy] + HfCl₄(NH₃). It starts from a rebuilt surface, 0.76 eV below the prepared one in r²SCAN+rVV10, in which the Hf atom has already come out onto the surface, 3.2 Å from its site, and has 5 Cl and 1 O as neighbours. Some O and Cl have also changed sites. Around the vacancy, 1 of the surface's own O has changed site. That state's energy includes this, on which the methods can differ much. Its own record lists a doubt.", "r²SCAN+rVV10": 1.2, "HSE06-D3(BJ)": 1.5, "rev-vdW-DF2": 0.91, "ωB97M-V": 1.43}, {"member": "fluorinated monoclinic HfO₂(-111), with 18.3 F per nm²", "note": "[surface] + NH₃ → [vacancy] + HfF₄(NH₃). It starts from a rebuilt surface, 1.19 eV below the prepared one in r²SCAN+rVV10, in which the Hf atom has already come out onto the surface, 6.3 Å from its site, and has 6 F as neighbours. An O and an F have also traded sites 8 Å from that atom, which gives 0.2 eV of that gain. The whole face can rebuild to a lower form. Its own record lists a doubt.", "r²SCAN+rVV10": 1.65, "HSE06-D3(BJ)": 1.53, "rev-vdW-DF2": 1.2, "RPBE": 0.29, "ωB97M-V": 1.75}]}]}